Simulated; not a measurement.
{"material": "C2/c Cu₆Sn₅(001) on Cmce P(010)", "family": "metals on semiconductors and insulators", "design": {"substrate": "P", "film": "Cu6Sn5", "fit": 1}, "method": "One abrupt interface between two stoichiometric slabs in vacuum, at 0 K, with the film strained to the substrate. Indices are on the axes of each space group's standard setting. Each crystal was relaxed beforehand in r²SCAN+rVV10 in VASP. The learned potential PET-MAD ranked its faces and endings, and with D3 chose the arrangement, and but for magnetic metals and some other magnets set the film's thinning and inner displacements and each slab's far face, which DFT holds as they are. r²SCAN+rVV10 in our DFT code (PAW, 480 eV, dipole correction) relaxed up to 6 Å on each side of the interface, and the same atoms of each slab alone, for up to three pairs of endings. The values are those of the pair with the highest work of separation less the cost of its two cuts, which is the potential's less what the bare slabs gain in DFT. Band edges are those of the unstrained bulk crystals in HSE06, plus any spin–orbit shift from r²SCAN in VASP, lined up by the atoms' potentials in each slab's middle, and followed to the interface along any field there.", "check_against_measurements": {"summary": "The barriers were compared with published measurements on 249 pairs, whatever face was measured and with a pair's two barriers related by its measured gap, and were 0.45 eV off for electrons and 0.53 for holes (root mean square), with the largest misses on wide gaps. Their differences between two substrates under one metal beat predicting none, though for electrons only narrowly without the gaps of over 5 eV, but those between two metals on one substrate didn't: they were 0.44 eV off against 0.38, though 70% of those measured at 0.2 eV or more had the right sign. The works were compared with those of 62 pairs, mostly from liquid drops on ceramics or glass and then raised by 28% (the median by which the solid metals' calculated surface energies exceed their liquids' measured surface tensions), and were 0.76 J/m² too high on average, most of all on nitrides, SiC and diamond, and their differences were worse than predicting none (1.04 against 0.54 J/m²). The dipole is unchecked. Where two metals' barriers were calculated to differ by 0.65 eV or more, the measured difference was typically a third of that, so a ranking of metals is the calculation's, and may not hold in real contacts. The 25 electron barriers that were calculated at 0.6 eV or less, with 1.5 eV or more for holes, were 0.5 eV too low on average. About a fifth of the library was added after this comparison: most of its magnets, ordered alloys and semimetals, every crystal of over 24 atoms, and those with Pr, Nd or a noble gas. Eleven electron barriers with those metals, seven of them Cr's, were then 0.77 eV off, or 0.43 without Cr on BN, which was 2.2 eV too low. Three more were stopped unfinished.", "properties": {"electron barrier": {"bar": "missed, with an error in a change of substrate of 0.63 eV, against a bar of 0.40 and 1.31 for predicting no change", "least_change_taken_as_resolved": "0.65 eV"}, "hole barrier": {"bar": "missed, with an error in a change of substrate of 0.80 eV, against a bar of 0.40 and 1.71 for predicting no change", "least_change_taken_as_resolved": "0.8 eV"}}, "failed": {"a barrier's change between two metals on one substrate": "an error of 0.44 eV, against a bar of 0.40 and 0.38 for predicting no change", "work of separation": "an error in a change of 1.04 J/m², against a bar of 0.45 and 0.54 for predicting no change"}}, "known_limit": "Against measurements of liquid metals on crystals with a gap, this method's works of separation did worse than predicting no change. They are those of ideal, clean faces, and can be many times the measured ones, above all on diamond, SiC and nitrides. Our DFT code often warns that a k-mesh, which is shifted off Γ, lacks the crystal's symmetry. For 107 bulk crystals with that warning, the HSE06 gaps were within 0.1 eV of VASP's. Its effect on the slabs is untested.", "warnings": ["Nothing tests how far the two crystals would react in time, or whether this interface could be grown. Other faces, endings or oxygen contents can give very different values."], "caution": "Some of these results are doubtful; see the notes after them.", "substrate": {"formula": "P", "space_group": "Cmce", "lattice_lengths_A": [3.287, 10.659, 4.484], "face": "(010)", "cells_in_the_ending": 1, "outer_planes_before_relaxing": "P₂, P₂ at 2.1 Å", "hse06_gap_eV": 0.39, "r2scan_rvv10_gap_without_spin_orbit_coupling_eV": 0.01, "spin_orbit_coupling_included": false, "bare_ionisation_energy_eV": 4.66, "bare_electron_affinity_eV": 4.27}, "film": {"formula": "Cu6Sn5", "space_group": "C2/c", "lattice_lengths_A": [10.944, 7.237, 9.824], "face": "(001)", "cells_in_the_ending": 1, "outer_planes_before_relaxing": "Cu, CuSn at 0.9 Å, Sn at 1.3 Å, Cu at 2.1 Å", "on_the_relaxed_bare_face": "each element's outermost atom lies at a depth of 0.0 Å for Cu and 0.3 Å for Sn", "note": "The lattice lengths are the unstrained crystal's, and the bare levels the strained film's.", "bare_work_function_eV": 4.42}, "fit": "3 cells of Cu₆Sn₅(001) on 8 of P(010), with [1-10] along [100], in 117.9 Å² and 259 atoms; the film is strained by +2.9% and −3.5% in the plane and +0.4% along its normal", "values": {"electron_barrier_eV": 0.27, "hole_barrier_eV": 0.12, "work_of_separation_J_per_m2": 0.76, "shortest_distance_across_A": 2.21, "interface_dipole_eV": -0.12}, "standard_errors": {"work_of_separation_J_per_m2": 0.02, "electron_barrier_eV": 0.2, "hole_barrier_eV": 0.2, "interface_dipole_eV": 0.2}, "definitions": {"electron_barrier_eV": "The substrate's conduction edge less the Fermi level.", "hole_barrier_eV": "The Fermi level less the substrate's valence edge.", "work_of_separation_J_per_m2": "The energy to part the interface into two relaxed slabs, with the film still strained.", "shortest_distance_across_A": "The shortest distance between an atom of the substrate and one of the film.", "interface_dipole_eV": "How far joining raises the film's levels against the substrate's, from where a common vacuum level puts them.", "standard_errors": "Rough allowances for tied endings, a field in a slab, charge in r²SCAN's bands or a semimetal's gap on the k-mesh. They aren't statistical, and leave out the method's own error."}, "search": ["the learned potential PET-MAD, with D3's dispersion, relaxed 30 placings of 3 pairs of endings, and has a work of separation of 0.97 J/m² for this one", "P ends, before relaxing and in one cell of its face, in P₂, P₂ at 2.1 Å", "Cu₆Sn₅ ends, before relaxing and in one cell of its face, in Cu, CuSn at 0.9 Å, Sn at 1.3 Å, Cu at 2.1 Å"], "other_endings": ["in the same DFT with Cu₆Sn₅ ending in Cu, Sn at 0.3 Å, Cu at 0.9 Å, CuSn at 1.4 Å, which ranks 0.01 J/m² behind: electron barrier 0.27 eV, hole barrier 0.13 eV, dipole −0.05 eV and work of separation 0.72 J/m², with a bare work function of 4.48 eV for Cu₆Sn₅ and Cu–P nearest across (its joined cell's furthest atom, of Sn, moved 0.44 Å; less sure, for charge in r²SCAN's own bands)", "in the same DFT with Cu₆Sn₅ ending in CuSn, Sn at 0.6 Å, Cu at 1.3 Å, Sn at 1.7 Å, which ranks 0.22 J/m² behind: electron barrier 0.29 eV, hole barrier 0.10 eV, dipole −0.01 eV and work of separation 0.50 J/m², with a bare work function of 4.55 eV for Cu₆Sn₅ and Cu–P nearest across (its joined cell's furthest atom, of Sn, moved 0.48 Å; less sure, for charge in r²SCAN's own bands)", "another pair of endings ties with the first, in this ranking or in the potential's alone, so its values could have come first"], "bonding": "shortest distance across 2.21 Å (Cu–P, the film's atom first); contacts within 1.17 times their covalent radii and 0.7 Å of both atoms' shortest: Cu–P 5.1 per nm² at 2.21–2.73 Å", "structure": {"cell_A": [[6.574, 0.0, 0.0], [0.0, 17.935, 0.0], [0.0, 0.0, 53.76]], "symbols": "P P P P P P P P P P P P P P P P P P P P P P P P P P P P P P P P P P P P P P P P P P P P P P P P P P P P P P P P P P P P P P P P P P P P P P P P P P P P P P P P P P P P P P P P P P P P P P P P P P P P P P P P P P P P P P P P P P P P P P P P P P P P P P P P P P P P P P P P P P P P P P P P P P P P P P P P P P P P P P P P Sn Cu Cu Sn Cu Sn Cu Sn Cu Sn Cu Sn Cu Cu Sn Cu Sn Cu Sn Cu Sn Cu Sn Cu Cu Sn Cu Sn Cu Sn Cu Sn Cu Sn Cu Cu Sn Cu Sn Cu Sn Cu Sn Cu Sn Cu Cu Sn Cu Sn Cu Sn Cu Sn Cu Sn Cu Cu Sn Cu Sn Cu Sn Cu Sn Cu Sn Cu Cu Sn Cu Sn Cu Sn Cu Sn Cu Sn Cu Cu Sn Cu Sn Cu Sn Cu Sn Cu Sn Cu Cu Sn Cu Sn Cu Sn Cu Sn Cu", "substrate_atoms": 160, "positions_from_the_learned_potential_A": [[1.64, 1.89, 7.28], [6.57, 0.44, 7.27], [1.64, 2.67, 9.37], [6.57, 4.14, 9.36], [0.0, 1.85, 12.58], [1.64, 0.39, 12.58], [0.0, 2.63, 14.69], [1.64, 4.1, 14.69], [1.64, 1.85, 17.91], [0.0, 0.39, 17.91], [1.64, 2.63, 20.02], [0.0, 4.1, 20.02], [0.0, 1.85, 23.24], [1.64, 0.39, 23.24], [0.0, 2.63, 25.35], [1.64, 4.1, 25.35], [1.61, 1.84, 28.61], [6.57, 0.37, 28.8], [1.64, 2.63, 30.72], [6.56, 4.1, 30.75], [1.64, 6.38, 7.28], [6.57, 4.92, 7.27], [1.64, 7.16, 9.37], [6.57, 8.62, 9.36], [0.0, 6.34, 12.58], [1.64, 4.87, 12.58], [0.0, 7.11, 14.69], [1.64, 8.58, 14.69], [1.64, 6.34, 17.91], [0.0, 4.87, 17.91], [1.64, 7.11, 20.02], [0.0, 8.58, 20.02], [0.0, 6.34, 23.24], [1.64, 4.87, 23.24], [0.0, 7.11, 25.35], [1.64, 8.58, 25.35], [1.63, 6.31, 28.58], [6.54, 4.87, 28.6], [1.66, 7.31, 30.62], [6.54, 8.71, 30.58], [1.64, 10.86, 7.28], [6.57, 9.4, 7.27], [1.64, 11.64, 9.37], [6.57, 13.1, 9.36], [0.0, 10.82, 12.58], [1.64, 9.35, 12.58], [0.0, 11.6, 14.69], [1.64, 13.06, 14.69], [1.64, 10.82, 17.91], [0.0, 9.35, 17.91], [1.64, 11.6, 20.02], [0.0, 13.06, 20.02], [0.0, 10.82, 23.24], [1.64, 9.35, 23.24], [0.0, 11.6, 25.35], [1.64, 13.06, 25.35], [1.68, 10.86, 28.55], [0.03, 9.41, 28.45], [1.7, 11.62, 30.73], [0.01, 13.05, 30.57], [1.64, 15.34, 7.28], [6.57, 13.89, 7.27], [1.64, 16.13, 9.37], [6.57, 17.59, 9.36], [0.0, 15.31, 12.58], [1.64, 13.84, 12.58], [0.0, 16.08, 14.69], [1.64, 17.55, 14.69], [1.64, 15.31, 17.91], [0.0, 13.84, 17.91], [1.64, 16.08, 20.02], [0.0, 17.55, 20.02], [0.0, 15.31, 23.24], [1.64, 13.84, 23.24], [0.0, 16.08, 25.35], [1.64, 17.55, 25.35], [1.67, 15.41, 28.58], [0.05, 13.91, 28.48], [1.7, 16.0, 30.78], [6.57, 17.42, 30.97], [4.92, 1.89, 7.28], [3.28, 0.44, 7.27], [4.92, 2.67, 9.37], [3.28, 4.14, 9.36], [3.29, 1.85, 12.58], [4.93, 0.39, 12.58], [3.29, 2.63, 14.69], [4.93, 4.1, 14.69], [4.93, 1.85, 17.91], [3.29, 0.39, 17.91], [4.93, 2.63, 20.02], [3.29, 4.1, 20.02], [3.29, 1.85, 23.24], [4.93, 0.39, 23.24], [3.29, 2.63, 25.35], [4.93, 4.1, 25.35], [4.94, 1.84, 28.67], [3.29, 0.4, 28.55], [4.86, 2.63, 30.77], [3.27, 4.16, 30.77], [4.92, 6.38, 7.28], [3.28, 4.92, 7.27], [4.92, 7.16, 9.37], [3.28, 8.62, 9.36], [3.29, 6.34, 12.58], [4.93, 4.87, 12.58], [3.29, 7.11, 14.69], [4.93, 8.58, 14.69], [4.93, 6.34, 17.91], [3.29, 4.87, 17.91], [4.93, 7.11, 20.02], [3.29, 8.58, 20.02], [3.29, 6.34, 23.24], [4.93, 4.87, 23.24], [3.29, 7.11, 25.35], [4.93, 8.58, 25.35], [4.93, 6.35, 28.56], [3.3, 4.87, 28.62], [4.94, 7.18, 30.67], [3.33, 8.72, 30.61], [4.92, 10.86, 7.28], [3.28, 9.4, 7.27], [4.92, 11.64, 9.37], [3.28, 13.1, 9.36], [3.29, 10.82, 12.58], [4.93, 9.35, 12.58], [3.29, 11.6, 14.69], [4.93, 13.06, 14.69], [4.93, 10.82, 17.91], [3.29, 9.35, 17.91], [4.93, 11.6, 20.02], [3.29, 13.06, 20.02], [3.29, 10.82, 23.24], [4.93, 9.35, 23.24], [3.29, 11.6, 25.35], [4.93, 13.06, 25.35], [4.93, 10.86, 28.37], [3.3, 9.38, 28.46], [4.94, 11.6, 30.47], [3.32, 13.13, 30.6], [4.92, 15.34, 7.28], [3.28, 13.89, 7.27], [4.92, 16.13, 9.37], [3.28, 17.59, 9.36], [3.29, 15.31, 12.58], [4.93, 13.84, 12.58], [3.29, 16.08, 14.69], [4.93, 17.55, 14.69], [4.93, 15.31, 17.91], [3.29, 13.84, 17.91], [4.93, 16.08, 20.02], [3.29, 17.55, 20.02], [3.29, 15.31, 23.24], [4.93, 13.84, 23.24], [3.29, 16.08, 25.35], [4.93, 17.55, 25.35], [4.97, 15.34, 28.5], [3.29, 13.9, 28.47], [4.93, 15.95, 30.67], [3.35, 17.51, 30.64], [6.01, 10.33, 46.49], [1.75, 6.85, 45.82], [3.91, 11.59, 45.5], [2.32, 9.47, 45.59], [6.43, 8.13, 45.1], [4.04, 6.98, 44.69], [4.69, 9.58, 44.14], [0.88, 6.18, 43.36], [2.84, 10.87, 43.15], [0.48, 9.57, 42.95], [3.22, 6.2, 42.14], [3.88, 8.74, 41.78], [1.41, 7.63, 41.2], [1.85, 10.15, 40.75], [5.62, 6.32, 40.76], [6.1, 8.91, 40.28], [6.43, 11.53, 39.67], [4.11, 10.09, 39.36], [1.76, 8.66, 38.59], [2.26, 11.31, 38.3], [4.95, 8.02, 38.04], [2.59, 6.6, 37.23], [4.69, 11.09, 36.92], [0.57, 7.77, 36.33], [4.79, 6.51, 35.97], [1.07, 10.32, 35.73], [5.24, 9.0, 35.4], [2.82, 7.94, 34.75], [3.47, 10.53, 34.51], [5.95, 7.02, 33.67], [1.56, 11.68, 33.34], [5.73, 10.49, 33.14], [1.74, 6.76, 32.76], [1.63, 4.36, 46.49], [3.94, 0.87, 45.82], [6.1, 5.62, 45.5], [4.51, 3.5, 45.59], [2.05, 2.15, 45.1], [6.23, 1.0, 44.69], [0.3, 3.6, 44.14], [3.08, 0.21, 43.36], [5.03, 4.89, 43.15], [2.67, 3.59, 42.95], [5.41, 0.22, 42.14], [6.07, 2.76, 41.78], [3.6, 1.65, 41.2], [4.04, 4.17, 40.75], [1.24, 0.34, 40.76], [1.72, 2.93, 40.28], [2.05, 5.56, 39.67], [6.3, 4.11, 39.36], [3.95, 2.68, 38.59], [4.45, 5.33, 38.3], [0.52, 1.99, 38.07], [4.8, 0.58, 37.22], [0.29, 5.18, 36.96], [2.78, 1.73, 36.36], [0.43, 0.53, 35.89], [3.23, 4.3, 35.97], [0.8, 2.99, 35.59], [4.97, 1.87, 34.7], [5.58, 4.44, 34.68], [1.91, 1.19, 33.75], [3.66, 5.59, 33.68], [1.29, 4.32, 33.41], [4.16, 1.04, 32.32], [3.82, 16.31, 46.49], [6.13, 12.83, 45.82], [1.72, 17.57, 45.5], [0.13, 15.45, 45.59], [4.24, 14.11, 45.1], [1.85, 12.96, 44.69], [2.5, 15.55, 44.14], [5.27, 12.16, 43.36], [0.65, 16.85, 43.15], [4.87, 15.55, 42.95], [1.03, 12.17, 42.14], [1.68, 14.71, 41.78], [5.79, 13.61, 41.2], [6.24, 16.13, 40.75], [3.43, 12.29, 40.76], [3.91, 14.89, 40.28], [4.24, 17.51, 39.67], [1.92, 16.07, 39.36], [6.14, 14.64, 38.59], [0.07, 17.29, 38.3], [2.74, 13.96, 38.08], [0.41, 12.53, 37.22], [2.49, 17.11, 36.98], [4.98, 13.69, 36.38], [2.65, 12.47, 35.97], [5.55, 16.29, 35.85], [3.08, 14.98, 35.56], [0.71, 13.94, 34.89], [1.39, 16.51, 34.56], [3.84, 13.12, 33.67], [6.17, 17.77, 33.32], [3.79, 16.34, 33.41], [6.24, 13.26, 32.75]], "relaxed_positions_A": [[1.64, 1.89, 7.28], [6.57, 0.44, 7.27], [1.64, 2.67, 9.37], [6.57, 4.14, 9.36], [0.0, 1.85, 12.58], [1.64, 0.39, 12.58], [0.0, 2.63, 14.69], [1.64, 4.1, 14.69], [1.64, 1.85, 17.91], [0.0, 0.39, 17.91], [1.64, 2.63, 20.02], [0.0, 4.1, 20.02], [0.0, 1.85, 23.24], [1.64, 0.39, 23.24], [0.0, 2.63, 25.35], [1.64, 4.1, 25.35], [1.6, 1.83, 28.58], [6.56, 0.36, 28.79], [1.63, 2.66, 30.71], [6.54, 4.11, 30.75], [1.64, 6.38, 7.28], [6.57, 4.92, 7.27], [1.64, 7.16, 9.37], [6.57, 8.62, 9.36], [0.0, 6.34, 12.58], [1.64, 4.87, 12.58], [0.0, 7.11, 14.69], [1.64, 8.58, 14.69], [1.64, 6.34, 17.91], [0.0, 4.87, 17.91], [1.64, 7.11, 20.02], [0.0, 8.58, 20.02], [0.0, 6.34, 23.24], [1.64, 4.87, 23.24], [0.0, 7.11, 25.35], [1.64, 8.58, 25.35], [1.61, 6.32, 28.56], [6.53, 4.87, 28.57], [1.65, 7.29, 30.63], [6.54, 8.72, 30.57], [1.64, 10.86, 7.28], [6.57, 9.4, 7.27], [1.64, 11.64, 9.37], [6.57, 13.1, 9.36], [0.0, 10.82, 12.58], [1.64, 9.35, 12.58], [0.0, 11.6, 14.69], [1.64, 13.06, 14.69], [1.64, 10.82, 17.91], [0.0, 9.35, 17.91], [1.64, 11.6, 20.02], [0.0, 13.06, 20.02], [0.0, 10.82, 23.24], [1.64, 9.35, 23.24], [0.0, 11.6, 25.35], [1.64, 13.06, 25.35], [1.66, 10.87, 28.5], [0.02, 9.41, 28.42], [1.69, 11.6, 30.71], [-0.01, 13.04, 30.62], [1.64, 15.34, 7.28], [6.57, 13.89, 7.27], [1.64, 16.13, 9.37], [6.57, 17.59, 9.36], [0.0, 15.31, 12.58], [1.64, 13.84, 12.58], [0.0, 16.08, 14.69], [1.64, 17.55, 14.69], [1.64, 15.31, 17.91], [0.0, 13.84, 17.91], [1.64, 16.08, 20.02], [0.0, 17.55, 20.02], [0.0, 15.31, 23.24], [1.64, 13.84, 23.24], [0.0, 16.08, 25.35], [1.64, 17.55, 25.35], [1.66, 15.41, 28.6], [0.05, 13.91, 28.51], [1.7, 16.01, 30.83], [6.55, 17.44, 31.02], [4.92, 1.89, 7.28], [3.28, 0.44, 7.27], [4.92, 2.67, 9.37], [3.28, 4.14, 9.36], [3.29, 1.85, 12.58], [4.93, 0.39, 12.58], [3.29, 2.63, 14.69], [4.93, 4.1, 14.69], [4.93, 1.85, 17.91], [3.29, 0.39, 17.91], [4.93, 2.63, 20.02], [3.29, 4.1, 20.02], [3.29, 1.85, 23.24], [4.93, 0.39, 23.24], [3.29, 2.63, 25.35], [4.93, 4.1, 25.35], [4.93, 1.83, 28.67], [3.28, 0.38, 28.56], [4.85, 2.64, 30.78], [3.26, 4.18, 30.73], [4.92, 6.38, 7.28], [3.28, 4.92, 7.27], [4.92, 7.16, 9.37], [3.28, 8.62, 9.36], [3.29, 6.34, 12.58], [4.93, 4.87, 12.58], [3.29, 7.11, 14.69], [4.93, 8.58, 14.69], [4.93, 6.34, 17.91], [3.29, 4.87, 17.91], [4.93, 7.11, 20.02], [3.29, 8.58, 20.02], [3.29, 6.34, 23.24], [4.93, 4.87, 23.24], [3.29, 7.11, 25.35], [4.93, 8.58, 25.35], [4.92, 6.36, 28.53], [3.28, 4.87, 28.58], [4.93, 7.18, 30.65], [3.32, 8.71, 30.6], [4.92, 10.86, 7.28], [3.28, 9.4, 7.27], [4.92, 11.64, 9.37], [3.28, 13.1, 9.36], [3.29, 10.82, 12.58], [4.93, 9.35, 12.58], [3.29, 11.6, 14.69], [4.93, 13.06, 14.69], [4.93, 10.82, 17.91], [3.29, 9.35, 17.91], [4.93, 11.6, 20.02], [3.29, 13.06, 20.02], [3.29, 10.82, 23.24], [4.93, 9.35, 23.24], [3.29, 11.6, 25.35], [4.93, 13.06, 25.35], [4.93, 10.87, 28.35], [3.29, 9.39, 28.44], [4.92, 11.58, 30.48], [3.32, 13.11, 30.61], [4.92, 15.34, 7.28], [3.28, 13.89, 7.27], [4.92, 16.13, 9.37], [3.28, 17.59, 9.36], [3.29, 15.31, 12.58], [4.93, 13.84, 12.58], [3.29, 16.08, 14.69], [4.93, 17.55, 14.69], [4.93, 15.31, 17.91], [3.29, 13.84, 17.91], [4.93, 16.08, 20.02], [3.29, 17.55, 20.02], [3.29, 15.31, 23.24], [4.93, 13.84, 23.24], [3.29, 16.08, 25.35], [4.93, 17.55, 25.35], [4.96, 15.35, 28.5], [3.28, 13.91, 28.47], [4.92, 15.94, 30.7], [3.34, 17.52, 30.68], [6.04, 10.34, 46.6], [1.78, 6.85, 45.93], [3.94, 11.6, 45.61], [2.35, 9.48, 45.69], [6.46, 8.13, 45.21], [4.07, 6.98, 44.79], [4.72, 9.58, 44.25], [0.91, 6.19, 43.46], [2.87, 10.87, 43.25], [0.51, 9.57, 43.05], [3.25, 6.2, 42.24], [3.91, 8.74, 41.89], [1.44, 7.63, 41.3], [1.88, 10.15, 40.85], [5.65, 6.32, 40.87], [6.13, 8.91, 40.39], [6.46, 11.54, 39.78], [4.14, 10.09, 39.47], [1.79, 8.66, 38.7], [2.29, 11.32, 38.41], [4.96, 8.03, 38.14], [2.59, 6.58, 37.33], [4.7, 11.11, 37.0], [0.57, 7.76, 36.45], [4.79, 6.53, 36.07], [1.05, 10.34, 35.83], [5.24, 9.0, 35.5], [2.79, 7.96, 34.84], [3.47, 10.52, 34.61], [5.99, 6.99, 33.78], [1.58, 11.67, 33.44], [5.75, 10.45, 33.28], [1.78, 6.79, 32.79], [1.65, 4.36, 46.6], [3.97, 0.88, 45.93], [6.13, 5.62, 45.61], [4.54, 3.5, 45.69], [2.08, 2.15, 45.21], [6.26, 1.0, 44.79], [0.33, 3.6, 44.25], [3.11, 0.21, 43.46], [5.06, 4.9, 43.25], [2.7, 3.59, 43.05], [5.44, 0.22, 42.24], [6.1, 2.76, 41.89], [3.63, 1.65, 41.3], [4.07, 4.17, 40.85], [1.27, 0.34, 40.87], [1.75, 2.94, 40.39], [2.08, 5.56, 39.78], [6.33, 4.11, 39.47], [3.98, 2.68, 38.7], [4.48, 5.34, 38.41], [0.55, 2.01, 38.14], [4.81, 0.57, 37.31], [0.29, 5.17, 37.04], [2.78, 1.73, 36.44], [0.42, 0.54, 35.98], [3.24, 4.31, 36.05], [0.82, 3.0, 35.64], [4.97, 1.87, 34.74], [5.59, 4.45, 34.74], [1.91, 1.18, 33.83], [3.66, 5.64, 33.81], [1.31, 4.32, 33.45], [4.16, 1.03, 32.31], [3.85, 16.32, 46.6], [6.16, 12.83, 45.93], [1.74, 17.58, 45.61], [0.15, 15.46, 45.69], [4.27, 14.11, 45.21], [1.88, 12.96, 44.79], [2.53, 15.56, 44.25], [5.3, 12.17, 43.46], [0.68, 16.85, 43.25], [4.89, 15.55, 43.05], [1.06, 12.18, 42.24], [1.71, 14.72, 41.89], [5.82, 13.61, 41.3], [6.27, 16.13, 40.85], [3.46, 12.3, 40.87], [3.94, 14.89, 40.39], [4.27, 17.52, 39.78], [1.94, 16.07, 39.47], [6.17, 14.64, 38.7], [0.1, 17.29, 38.41], [2.78, 13.97, 38.17], [0.43, 12.53, 37.32], [2.5, 17.11, 37.06], [4.99, 13.72, 36.48], [2.66, 12.48, 36.05], [5.54, 16.31, 35.89], [3.1, 14.98, 35.64], [0.72, 13.94, 34.96], [1.38, 16.53, 34.64], [3.84, 13.08, 33.72], [6.15, 17.74, 33.39], [3.74, 16.31, 33.44], [6.26, 13.12, 32.83]], "largest_force_eV_per_A": 0.02}, "notes_on_the_results": {"warnings": ["r²SCAN all but closes P's gap, so its edges are less sure.", "The Fermi level has reached r²SCAN's own valence band, whose carriers hold it back, so the barriers are less sure. The edges are read just behind the relaxed atoms."]}, "run_times": ["structure search with the learned potential PET-MAD and D3 (259 atoms): 554 s on 16 vCPUs (Intel Xeon).", "r²SCAN+rVV10 potentials and edges of a bulk crystal in our DFT code (4 atoms): 6 s on 16 vCPUs (AMD EPYC).", "HSE06 band edges of a bulk crystal in our DFT code (4 atoms): 7 s on 16 vCPUs (AMD EPYC).", "r²SCAN+rVV10 relaxation of a slab in our DFT code, 3 runs (259 atoms): 697 to 3,506 s each on 60 vCPUs (AMD EPYC, Intel Xeon).", "r²SCAN+rVV10 single point of a slab in our DFT code, 3 runs (259 atoms): 378 to 566 s each on 60 vCPUs (AMD EPYC).", "r²SCAN+rVV10 relaxation of a slab in our DFT code, 4 runs (99 to 160 atoms): 127 to 262 s each on 16 vCPUs (AMD EPYC, Intel Xeon).", "r²SCAN+rVV10 single point of a slab in our DFT code, 4 runs (99 to 160 atoms): 96 to 175 s each on 16 vCPUs (AMD EPYC)."]}